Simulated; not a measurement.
{"solid": "Mo2N", "about": "A crystal that was tested as a rival to conductors in their atomic layer deposition. It may be unstable, or no solid at these temperatures. It was relaxed from a database's structure, with no shaking. No other forms were searched, so this needn't be the lowest or the usual one.", "method": "Plane-wave PAW DFT, with no Hubbard U or spin–orbit coupling. rev-vdW-DF2 made the structures, and the other functionals are single points on those. Each energy had a search for lower electronic states, and is extrapolated to no smearing. optB88-vdW is close kin to rev-vdW-DF2, so their agreement shows little, and RPBE has no dispersion, which leaves layered and molecular crystals strained or unbound. Every functional's thermal terms come from rev-vdW-DF2's harmonic phonons (by phonopy), at a fixed volume, with no electronic, magnetic or configurational entropy. Melting, sublimation and other changes of phase are ignored.", "lab_check": "This sort of solid hasn't been checked against measurements here.", "formation_in_eV_an_atom": {"from": "solid Mo and N₂ as an ideal gas at 1 bar", "static_energy": {"rev-vdW-DF2": -0.379, "r²SCAN+rVV10": -0.371, "optB88-vdW": -0.376, "RPBE": -0.147}, "agreement_on_that": "The methods agree on the sign, and range over 0.23 eV an atom, or 73% of their mean.", "enthalpy_at_298_K": {"rev-vdW-DF2": -0.381, "r²SCAN+rVV10": -0.372, "optB88-vdW": -0.377, "RPBE": -0.148}, "free_energy_at_200_°C": {"rev-vdW-DF2": -0.258, "r²SCAN+rVV10": -0.249, "optB88-vdW": -0.254, "RPBE": -0.025}, "free_energy_at_300_°C": {"rev-vdW-DF2": -0.232, "r²SCAN+rVV10": -0.224, "optB88-vdW": -0.229, "RPBE": 0.0}, "free_energy_at_400_°C": {"rev-vdW-DF2": -0.207, "r²SCAN+rVV10": -0.199, "optB88-vdW": -0.204, "RPBE": 0.025}}, "in_rev-vdW-DF2": {"space_group": "I4_1/amd (141)", "volume_in_Å³_an_atom": 11.99, "shortest_distances_in_Å": {"Mo–Mo": 2.788, "Mo–N": 2.091, "N–N": 2.914}, "structure": {"cell": {"a_Å": 4.995, "b_Å": 4.995, "c_Å": 4.995, "alpha": 129.724, "beta": 129.724, "gamma": 73.849}, "fractional_positions": "Mo 0.2382 0.2382 0.0000; Mo 0.9882 0.4882 0.5000; Mo 0.7618 0.7618 0.0000; Mo 0.5118 0.0118 0.5000; N 0.5000 0.5000 0.0000; N 0.2500 0.7500 0.5000"}, "phonons": {"atoms_in_the_supercell": 48, "highest_in_cm⁻¹_with_no_LO–TO_splitting": 630, "zero_point_energy_in_eV_an_atom": 0.053, "entropy_at_298_K_in_J/K_a_mole_of_formula_units": 77.6}}, "doubts": ["Some of these results are doubtful; see the notes after them."], "notes_on_the_results": {"doubts": ["3.5% of its modes are imaginary, down to 125i cm⁻¹, so either this structure would distort or the supercell or its k-mesh is too small. They count as 50 cm⁻¹, which makes its entropy doubtful."]}, "run_times": ["rev-vdW-DF2 relaxation of a crystal (6 atoms): 13 s on 16 vCPUs (AMD EPYC).", "rev-vdW-DF2 single point, with a search for lower electronic states (6 atoms): 18 s on 16 vCPUs (AMD EPYC).", "r²SCAN+rVV10 single point, with a search for lower electronic states (6 atoms): 30 s on 16 vCPUs (AMD EPYC).", "optB88-vdW single point, with a search for lower electronic states (6 atoms): 23 s on 16 vCPUs (AMD EPYC).", "RPBE single point, with a search for lower electronic states (6 atoms): 15 s on 16 vCPUs (AMD EPYC).", "rev-vdW-DF2 forces for phonopy's finite displacements, in the DFT code (48 atoms): 39 s on 16 vCPUs (AMD EPYC)."]}